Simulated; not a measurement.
{"material": "F-43m AlP(110) on Fd-3m Ge(110)", "family": "junctions of semiconductors and insulators", "design": {"substrate": "Ge", "film": "AlP", "fit": 1}, "method": "One abrupt interface between two stoichiometric slabs in vacuum, at 0 K, with the film strained to the substrate. Indices are on the axes of each space group's standard setting. Each crystal was relaxed beforehand in r²SCAN+rVV10 in VASP. The learned potential PET-MAD ranked its faces and endings, and with D3 chose the arrangement, and but for magnetic metals and some other magnets set the film's thinning and inner displacements and each slab's far face, which DFT holds as they are. r²SCAN+rVV10 in our DFT code (PAW, 480 eV, dipole correction) relaxed up to 6 Å on each side of the interface, and the same atoms of each slab alone, for up to three pairs of endings. The values are those of the pair with the highest work of separation less the cost of its two cuts, which is the potential's less what the bare slabs gain in DFT. Band edges are those of the unstrained bulk crystals in HSE06, plus any spin–orbit shift from r²SCAN in VASP, lined up by the atoms' potentials in each slab's middle, and followed to the interface along any field there.", "check_against_measurements": {"summary": "The valence offsets were compared with published measurements on 103 pairs, whatever face was measured, and the conduction offsets on 40, many of them derived from measured gaps. They were 0.91 and 0.93 eV off (root mean square). Half of the valence offsets were within 0.38 eV, but 19 missed by over 1 eV, and the worst by 3.9 eV. Sorted afterwards, those with a face that is said to be made neutral by a partly filled plane, or with a warning of a field, did no better than predicting no change, and those with a gap of over 6 eV were about 1.2 eV off. The work and the dipole are unchecked. About a fifth of the library was added after this comparison: most of its magnets, ordered alloys and semimetals, every crystal of over 24 atoms, and those with Pr, Nd or a noble gas.", "properties": {"valence offset": {"bar": "missed, with a mean error in a change of 0.92 eV, against a bar of 0.35 and 1.76 for predicting no change", "least_change_taken_as_resolved": "0.95 eV"}, "conduction offset": {"bar": "missed, with a mean error in a change of 0.70 eV, against a bar of 0.35 and 1.42 for predicting no change", "least_change_taken_as_resolved": "0.95 eV"}}}, "known_limit": "Our DFT code often warns that a k-mesh, which is shifted off Γ, lacks the crystal's symmetry. For 107 bulk crystals with that warning, the HSE06 gaps were within 0.1 eV of VASP's. Its effect on the slabs is untested.", "warnings": ["Nothing tests how far the two crystals would react in time, or whether this interface could be grown. Other faces, endings or oxygen contents can give very different values."], "substrate": {"formula": "Ge", "space_group": "Fd-3m", "lattice_lengths_A": [5.658, 5.658, 5.658], "face": "(110)", "cells_in_the_ending": 1, "outer_planes_before_relaxing": "Ge₂, Ge₂ at 2.0 Å", "hse06_gap_eV": 0.67, "r2scan_rvv10_gap_without_spin_orbit_coupling_eV": 0.44, "spin_orbit_coupling_included": true, "bare_ionisation_energy_eV": 4.73, "bare_electron_affinity_eV": 4.06}, "film": {"formula": "AlP", "space_group": "F-43m", "lattice_lengths_A": [5.464, 5.464, 5.464], "face": "(110)", "cells_in_the_ending": 1, "outer_planes_before_relaxing": "AlP, AlP at 1.9 Å", "on_the_relaxed_bare_face": "each element's outermost atom lies at a depth of 0.0 Å for P and 0.6 Å for Al", "note": "The lattice lengths are the unstrained crystal's, and the bare levels the strained film's.", "hse06_gap_eV": 2.27, "r2scan_rvv10_gap_without_spin_orbit_coupling_eV": 1.86, "spin_orbit_coupling_included": false, "bare_ionisation_energy_eV": 6.49, "bare_electron_affinity_eV": 4.22}, "fit": "1 cell of AlP(110) on 1 of Ge(110), with [1-10] along [1-10], in 22.6 Å² and 44 atoms; the film is strained by +3.6% and +3.6% in the plane and −1.7% along its normal", "values": {"valence_offset_eV": -1.96, "conduction_offset_eV": -0.37, "work_of_separation_J_per_m2": 2.22, "shortest_distance_across_A": 2.39, "interface_dipole_eV": -0.21, "alignment": "staggered (type II), with the lower conduction edge in AlP and the higher valence edge in Ge"}, "standard_errors": {}, "definitions": {"valence_offset_eV": "The film's valence edge less the substrate's.", "conduction_offset_eV": "The film's conduction edge less the substrate's.", "work_of_separation_J_per_m2": "The energy to part the interface into two relaxed slabs, with the film still strained.", "shortest_distance_across_A": "The shortest distance between an atom of the substrate and one of the film.", "interface_dipole_eV": "How far joining raises the film's levels against the substrate's, from where a common vacuum level puts them."}, "search": ["the learned potential PET-MAD, with D3's dispersion, relaxed 32 placings, and has a work of separation of 2.27 J/m² for this one", "Ge ends, before relaxing and in one cell of its face, in Ge₂, Ge₂ at 2.0 Å", "AlP ends, before relaxing and in one cell of its face, in AlP, AlP at 1.9 Å", "the far face of Ge, away from the interface, is capped with hydrogen, which the count of atoms includes"], "other_endings": [], "bonding": "shortest distance across 2.39 Å (P–Ge, the film's atom first); contacts within 1.17 times their covalent radii and 0.7 Å of both atoms' shortest: P–Ge 4.4 per nm² at 2.39 Å, Al–Ge 4.4 per nm² at 2.48 Å", "structure": {"cell_A": [[4.001, 0.0, 0.0], [0.0, 5.658, 0.0], [0.0, 0.0, 53.76]], "symbols": "Ge Ge Ge Ge Ge Ge Ge Ge Ge Ge Ge Ge Ge Ge Ge Ge Ge Ge Ge Ge Ge Ge H H Al P Al P Al P Al P Al P Al P Al P Al P Al P Al P", "substrate_atoms": 24, "positions_from_the_learned_potential_A": [[2.0, 4.23, 7.95], [0.0, 2.85, 7.95], [0.0, 1.42, 9.92], [2.0, 0.0, 9.92], [2.0, 4.25, 11.92], [0.0, 2.83, 11.92], [0.0, 1.41, 13.92], [2.0, 5.66, 13.92], [2.0, 4.24, 15.92], [0.0, 2.83, 15.92], [0.0, 1.41, 17.92], [2.0, 0.0, 17.92], [2.0, 4.24, 19.92], [0.0, 2.83, 19.92], [0.0, 1.41, 21.92], [2.0, 5.66, 21.92], [2.0, 4.24, 23.92], [4.0, 2.82, 23.94], [4.0, 1.41, 25.95], [2.0, 5.64, 25.93], [2.0, 4.33, 27.98], [4.0, 2.9, 27.91], [2.0, 5.14, 6.7], [0.01, 1.94, 6.71], [3.99, 3.48, 46.48], [1.99, 4.55, 47.06], [1.99, 0.25, 45.11], [3.99, 1.62, 45.05], [3.98, 3.09, 43.13], [1.99, 4.48, 43.16], [1.98, 0.25, 41.25], [3.98, 1.63, 41.25], [3.98, 3.07, 39.35], [1.98, 4.45, 39.35], [1.98, 0.25, 37.45], [3.98, 1.63, 37.45], [3.98, 3.07, 35.55], [1.98, 4.45, 35.55], [1.99, 0.25, 33.68], [3.99, 1.62, 33.65], [3.99, 3.09, 31.78], [1.99, 4.45, 31.79], [1.99, 0.23, 29.9], [4.0, 1.6, 29.89]], "relaxed_positions_A": [[2.0, 4.23, 7.95], [0.0, 2.85, 7.95], [0.0, 1.42, 9.92], [2.0, 0.0, 9.92], [2.0, 4.25, 11.92], [0.0, 2.83, 11.92], [0.0, 1.41, 13.92], [2.0, 5.66, 13.92], [2.0, 4.24, 15.92], [0.0, 2.83, 15.92], [0.0, 1.41, 17.92], [2.0, 0.0, 17.92], [2.0, 4.24, 19.92], [0.0, 2.83, 19.92], [0.0, 1.41, 21.92], [2.0, 5.66, 21.92], [2.0, 4.24, 23.92], [4.0, 2.83, 23.93], [4.0, 1.41, 25.94], [2.0, 5.65, 25.91], [2.0, 4.33, 27.97], [4.0, 2.9, 27.9], [2.0, 5.14, 6.7], [0.01, 1.94, 6.71], [3.99, 3.46, 46.51], [2.0, 4.54, 47.09], [2.0, 0.24, 45.14], [4.0, 1.61, 45.08], [3.99, 3.07, 43.16], [1.99, 4.46, 43.19], [1.99, 0.23, 41.28], [3.99, 1.61, 41.28], [3.99, 3.06, 39.38], [1.99, 4.44, 39.38], [1.99, 0.23, 37.48], [3.99, 1.61, 37.48], [3.99, 3.06, 35.58], [1.99, 4.44, 35.58], [1.99, 0.24, 33.69], [3.99, 1.62, 33.67], [3.99, 3.08, 31.78], [1.99, 4.45, 31.81], [1.99, 0.22, 29.9], [3.99, 1.59, 29.9]], "largest_force_eV_per_A": 0.032}, "run_times": ["structure search with the learned potential PET-MAD and D3 (44 atoms): 110 s on 16 vCPUs (AMD EPYC).", "r²SCAN+rVV10 potentials and edges of a bulk crystal in our DFT code, 2 runs (2 atoms): 3 to 12 s each on 16 vCPUs (AMD EPYC).", "HSE06 band edges of a bulk crystal in our DFT code, 2 runs (2 atoms): 4 s each on 16 vCPUs (AMD EPYC).", "r²SCAN+rVV10 relaxation of a slab in our DFT code, 3 runs (20 to 44 atoms): 13 to 38 s each on 16 vCPUs (AMD EPYC).", "r²SCAN+rVV10 single point of a slab in our DFT code, 3 runs (20 to 44 atoms): 5 to 23 s each on 16 vCPUs (AMD EPYC, Intel Xeon)."]}